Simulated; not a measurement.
{"formula": "CsMnS2", "space_group": "C2/m", "property": "band gap", "method": {"name": "HSE06, without phonons or spin–orbit coupling", "program": "dft", "known_error": "In our tests on 44 magnetic insulators of 3d metals, HSE06 missed the measured gap, mostly an edge of absorption, by 0.7 eV on average, and was usually too wide."}, "notes": ["HSE06 can hold up moments and open a false gap in a compound that is really a metal, as many with one d electron or a mixed valence are.", "Coordinates of k are in the reciprocal axes of the conventional cell.", "The remaining notes are on the crystal's structure and ground state.", "r²SCAN+rVV10 can choose the wrong magnetic order, or give one to a crystal that really has none."], "caution": "The crystal's structure or ground state is in some doubt; see the notes after the results.", "structure": {"cell": {"a": 12.631, "b": 5.74, "c": 7.078, "beta": 114.06}, "sites": [["Cs", "4i", 0.1717, 0, 0.6639], ["Mn", "4g", 0, 0.2524, 0], ["S", "4i", 0.1467, 0, 0.1528], ["S", "4i", 0.4686, 0, 0.7366]], "relaxed_in": "r²SCAN+rVV10", "starting_structure": "a guess, made by putting other elements into another crystal's structure, and relaxing or resizing it with learned potentials"}, "values": {"band_gap_eV": 1.23, "gap_type": "indirect", "valence_top_at": "zone-boundary point k = (0.5, 0.5, 0)", "conduction_bottom_at": "zone-boundary point k = (1, 0, −0.5)", "least_direct_gap_eV": 1.42, "least_direct_gap_at": "zone-boundary point k = (1, 0, −0.5)"}, "ground_state": {"method": "r²SCAN+rVV10", "program": "dft", "energy_above_hull_meV_per_atom": 41, "band_gap_eV": 0.4, "magnetic_order": "antiferromagnetic"}, "notes_on_the_results": {"notes": ["The remaining notes are on the crystal's structure and ground state.", "The crystal's relaxation began in space group Immm with 8 atoms in the primitive cell, and didn't keep that symmetry.", "Against the structure on which the magnetic orders were first compared, the lowest one's relaxation strains the crystal by up to 9.9% and shifts atoms by up to 0.38 Å."]}, "run_times": {"this_property": ["HSE06 single point with band energies (8 atoms, 36 k-points, bands at 4 k-points, spin-polarised): 27 s on 16 vCPUs (AMD EPYC)."]}}